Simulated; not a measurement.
{"material": "Pbca PdSe₂(001) on P6₃/mmc Sc₂O₂S(0001)", "family": "junctions of semiconductors and insulators", "design": {"substrate": "Sc2O2S", "film": "PdSe2", "fit": 1}, "method": "One abrupt interface between two stoichiometric slabs in vacuum, at 0 K, with the film strained to the substrate. Indices are on the axes of each space group's standard setting. Each crystal was relaxed beforehand in r²SCAN+rVV10 in VASP. The learned potential PET-MAD ranked its faces and endings, and with D3 chose the arrangement, and but for magnetic metals and some other magnets set the film's thinning and inner displacements and each slab's far face, which DFT holds as they are. r²SCAN+rVV10 in our DFT code (PAW, 480 eV, dipole correction) relaxed up to 6 Å on each side of the interface, and the same atoms of each slab alone, for up to three pairs of endings. The values are those of the pair with the highest work of separation less the cost of its two cuts, which is the potential's less what the bare slabs gain in DFT. Band edges are those of the unstrained bulk crystals in HSE06, plus any spin–orbit shift, lined up by the atoms' potentials in each slab's middle, and followed to the interface along any field there. The spin–orbit shifts of PdSe₂ are HSE06's own, on that build. They're how far the whole zone's edges move, against the mean potential, when the coupling is turned on.", "check_against_measurements": {"summary": "The valence offsets were compared with published measurements on 103 pairs, whatever face was measured, and the conduction offsets on 40, many of them derived from measured gaps. They were 0.91 and 0.93 eV off (root mean square). Half of the valence offsets were within 0.38 eV, but 19 missed by over 1 eV, and the worst by 3.9 eV. Sorted afterwards, those with a face that is said to be made neutral by a partly filled plane, or with a warning of a field, did no better than predicting no change, and those with a gap of over 6 eV were about 1.2 eV off. The work and the dipole are unchecked. About a fifth of the library was added after this comparison: most of its magnets, ordered alloys and semimetals, every crystal of over 24 atoms, and those with Pr, Nd or a noble gas.", "properties": {"valence offset": {"bar": "missed, with a mean error in a change of 0.92 eV, against a bar of 0.35 and 1.76 for predicting no change", "least_change_taken_as_resolved": "0.95 eV"}, "conduction offset": {"bar": "missed, with a mean error in a change of 0.70 eV, against a bar of 0.35 and 1.42 for predicting no change", "least_change_taken_as_resolved": "0.95 eV"}}}, "warnings": ["Nothing tests how far the two crystals would react in time, or whether this interface could be grown. Other faces, endings or oxygen contents can give very different values."], "caution": "Some of these results are doubtful; see the notes after them.", "substrate": {"formula": "Sc2O2S", "space_group": "P6_3/mmc", "lattice_lengths_A": [3.527, 3.527, 12.538], "face": "(0001)", "cells_in_the_ending": 1, "outer_planes_before_relaxing": "O, Sc at 0.5 Å, S at 2.3 Å", "on_the_relaxed_bare_face": "each element's outermost atom lies at a depth of 0.0 Å for O, 0.6 Å for Sc and 2.4 Å for S", "hse06_gap_eV": 3.24, "r2scan_rvv10_gap_without_spin_orbit_coupling_eV": 2.39, "spin_orbit_coupling_included": false, "bare_ionisation_energy_eV": 5.94, "bare_electron_affinity_eV": 2.69}, "film": {"formula": "PdSe2", "space_group": "Pbca", "lattice_lengths_A": [5.777, 5.901, 7.745], "face": "(001)", "cells_in_the_ending": 1, "outer_planes_before_relaxing": "Se₂, Pd₂ at 0.7 Å, Se₂ at 1.4 Å", "on_the_relaxed_bare_face": "each element's outermost atom lies at a depth of 0.0 Å for Se and 0.7 Å for Pd", "note": "The lattice lengths are the unstrained crystal's, and the bare levels the strained film's.", "hse06_gap_eV": 0.6, "r2scan_rvv10_gap_without_spin_orbit_coupling_eV": 0.07, "spin_orbit_coupling_included": true, "bare_ionisation_energy_eV": 5.16, "bare_electron_affinity_eV": 4.57}, "fit": "3 cells of PdSe₂(001) on 10 of Sc₂O₂S(0001), with [010] along [1-100], in 107.8 Å² and 258 atoms; the film is strained by +3.5% and +1.8% in the plane and −4.6% along its normal", "values": {"valence_offset_eV": 0.63, "conduction_offset_eV": -2.02, "work_of_separation_J_per_m2": 0.4, "shortest_distance_across_A": 2.96, "interface_dipole_eV": -0.15, "alignment": "straddling (type I), with the lower conduction edge in PdSe₂ and the higher valence edge in PdSe₂"}, "standard_errors": {}, "definitions": {"valence_offset_eV": "The film's valence edge less the substrate's.", "conduction_offset_eV": "The film's conduction edge less the substrate's.", "work_of_separation_J_per_m2": "The energy to part the interface into two relaxed slabs, with the film still strained.", "shortest_distance_across_A": "The shortest distance between an atom of the substrate and one of the film.", "interface_dipole_eV": "How far joining raises the film's levels against the substrate's, from where a common vacuum level puts them."}, "search": ["the learned potential PET-MAD, with D3's dispersion, relaxed 32 placings, and has a work of separation of 0.46 J/m² for this one", "Sc₂O₂S ends, before relaxing and in one cell of its face, in O, Sc at 0.5 Å, S at 2.3 Å", "PdSe₂ ends, before relaxing and in one cell of its face, in Se₂, Pd₂ at 0.7 Å, Se₂ at 1.4 Å"], "other_endings": [], "bonding": "shortest distance across 2.96 Å (Se–O, the film's atom first); contacts within 1.17 times their covalent radii and 0.7 Å of both atoms' shortest: Se–Sc 3.7 per nm² at 3.14–3.34 Å", "structure": {"cell_A": [[0.0, 6.11, 0.0], [-17.637, 0.0, 0.0], [0.0, 0.0, 53.76]], "symbols": "O Sc S Sc O O Sc S Sc O O Sc S Sc O O Sc S Sc O O Sc S Sc O O Sc S Sc O O Sc S Sc O O Sc S Sc O O Sc S Sc O O Sc S Sc O O Sc S Sc O O Sc S Sc O O Sc S Sc O O Sc S Sc O O Sc S Sc O O Sc S Sc O O Sc S Sc O O Sc S Sc O O Sc S Sc O O Sc S Sc O O Sc S Sc O O Sc S Sc O O Sc S Sc O O Sc S Sc O O Sc S Sc O O Sc S Sc O O Sc S Sc O O Sc S Sc O O Sc S Sc O O Sc S Sc O Se Se Pd Pd Se Se Se Se Pd Pd Se Se Se Se Pd Pd Se Se Se Se Pd Pd Se Se Se Se Pd Pd Se Se Se Se Pd Pd Se Se Se Se Pd Pd Se Se Se Se Pd Pd Se Se Se Se Pd Pd Se Se Se Se Pd Pd Se Se Se Se Pd Pd Se Se Se Se Pd Pd Se Se Se Se Pd Pd Se Se Se Se Pd Pd Se Se Se Se Pd Pd Se Se Se Se Pd Pd Se Se Se Se Pd Pd Se Se Se Se Pd Pd Se Se", "substrate_atoms": 150, "positions_from_the_learned_potential_A": [[-14.11, 2.04, 7.12], [-12.35, 1.02, 7.69], [-14.11, 6.11, 9.48], [-12.35, 1.02, 11.27], [-14.11, 2.04, 11.78], [-12.35, 1.02, 13.41], [-14.11, 2.04, 13.94], [-14.11, -0.0, 15.73], [-14.11, 2.04, 17.52], [-12.35, 1.02, 18.04], [-14.11, 2.04, 19.67], [-12.35, 1.02, 20.19], [-14.12, 0.0, 21.98], [-12.34, 1.04, 23.75], [-14.11, 2.07, 24.29], [-15.88, 5.09, 7.12], [-14.11, 4.07, 7.69], [-15.88, 3.05, 9.48], [-14.11, 4.07, 11.27], [-15.88, 5.09, 11.78], [-14.11, 4.07, 13.41], [-15.87, 5.09, 13.94], [-15.87, 3.05, 15.73], [-15.87, 5.09, 17.52], [-14.11, 4.07, 18.04], [-15.87, 5.09, 19.67], [-14.11, 4.07, 20.19], [-15.88, 3.05, 21.98], [-14.11, 4.08, 23.76], [-15.89, 5.07, 24.32], [-10.58, 2.04, 7.12], [-8.82, 1.02, 7.69], [-10.59, 6.11, 9.48], [-8.82, 1.02, 11.27], [-10.59, 2.04, 11.78], [-8.82, 1.02, 13.41], [-10.58, 2.04, 13.94], [-10.58, -0.0, 15.73], [-10.58, 2.04, 17.52], [-8.82, 1.02, 18.04], [-10.58, 2.04, 19.67], [-8.82, 1.02, 20.19], [-10.58, 0.0, 21.98], [-8.83, 1.0, 23.8], [-10.58, 2.04, 24.32], [-12.35, 5.09, 7.12], [-10.59, 4.07, 7.69], [-12.35, 3.05, 9.48], [-10.59, 4.07, 11.27], [-12.35, 5.09, 11.78], [-10.58, 4.07, 13.41], [-12.35, 5.09, 13.94], [-12.35, 3.05, 15.73], [-12.35, 5.09, 17.52], [-10.58, 4.07, 18.04], [-12.35, 5.09, 19.67], [-10.58, 4.07, 20.19], [-12.35, 3.06, 21.97], [-10.58, 4.07, 23.75], [-12.34, 5.14, 24.29], [-7.06, 2.04, 7.12], [-5.3, 1.02, 7.69], [-7.06, 6.11, 9.48], [-5.29, 1.02, 11.27], [-7.06, 2.04, 11.78], [-5.29, 1.02, 13.41], [-7.05, 2.04, 13.94], [-7.05, -0.0, 15.73], [-7.05, 2.04, 17.52], [-5.29, 1.02, 18.04], [-7.05, 2.03, 19.67], [-5.29, 1.02, 20.19], [-7.06, 6.1, 21.98], [-5.29, 1.02, 23.74], [-7.06, 2.0, 24.28], [-8.82, 5.09, 7.12], [-7.06, 4.07, 7.69], [-8.82, 3.05, 9.48], [-7.06, 4.07, 11.27], [-8.82, 5.09, 11.78], [-7.05, 4.07, 13.41], [-8.82, 5.09, 13.94], [-8.82, 3.05, 15.73], [-8.82, 5.09, 17.52], [-7.05, 4.07, 18.04], [-8.82, 5.09, 19.67], [-7.06, 4.07, 20.19], [-8.82, 3.04, 21.98], [-7.04, 4.06, 23.79], [-8.82, 5.04, 24.29], [-3.53, 2.04, 7.12], [-1.77, 1.02, 7.69], [-3.53, 6.11, 9.48], [-1.77, 1.02, 11.27], [-3.53, 2.04, 11.78], [-1.76, 1.02, 13.41], [-3.53, 2.04, 13.94], [-3.53, -0.0, 15.73], [-3.53, 2.04, 17.52], [-1.76, 1.02, 18.04], [-3.53, 2.04, 19.67], [-1.76, 1.02, 20.19], [-3.53, 0.0, 21.97], [-1.78, 1.01, 23.77], [-3.55, 2.07, 24.29], [-5.29, 5.09, 7.12], [-3.53, 4.07, 7.69], [-5.3, 3.05, 9.48], [-3.53, 4.07, 11.27], [-5.3, 5.09, 11.78], [-3.53, 4.07, 13.41], [-5.29, 5.09, 13.94], [-5.29, 3.05, 15.73], [-5.29, 5.09, 17.52], [-3.53, 4.07, 18.04], [-5.29, 5.09, 19.67], [-3.53, 4.07, 20.19], [-5.29, 3.06, 21.97], [-3.54, 4.08, 23.74], [-5.27, 5.11, 24.31], [-0.0, 2.04, 7.12], [-15.88, 1.02, 7.69], [-0.0, 6.11, 9.48], [-15.88, 1.02, 11.27], [-0.0, 2.04, 11.78], [-15.87, 1.02, 13.41], [-0.0, 2.04, 13.94], [0.0, 0.0, 15.73], [-0.0, 2.04, 17.52], [-15.87, 1.02, 18.04], [-17.64, 2.04, 19.67], [-15.88, 1.02, 20.19], [-17.63, 6.1, 21.98], [-15.87, 1.0, 23.77], [-17.63, 1.98, 24.31], [-1.77, 5.09, 7.12], [-0.0, 4.07, 7.69], [-1.77, 3.05, 9.48], [-0.0, 4.07, 11.27], [-1.77, 5.09, 11.78], [-0.0, 4.07, 13.41], [-1.76, 5.09, 13.94], [-1.76, 3.05, 15.73], [-1.76, 5.09, 17.52], [-0.0, 4.07, 18.04], [-1.76, 5.09, 19.67], [-0.0, 4.07, 20.19], [-1.76, 3.05, 21.98], [-0.0, 4.05, 23.79], [-1.76, 5.09, 24.28], [-5.52, 0.26, 46.64], [-3.92, 3.31, 46.64], [-3.27, 1.01, 45.91], [-0.29, 4.06, 45.91], [-0.98, 1.74, 45.32], [-2.58, 4.79, 45.32], [-3.93, 1.82, 42.93], [-5.53, 4.88, 42.93], [-0.32, 1.09, 42.29], [-3.26, 4.14, 42.29], [-2.59, 0.34, 41.62], [-0.98, 3.41, 41.62], [-5.53, 0.35, 39.26], [-3.92, 3.4, 39.26], [-3.26, 1.09, 38.59], [-0.32, 4.14, 38.6], [-0.98, 1.83, 37.92], [-2.59, 4.88, 37.93], [-3.92, 1.83, 35.56], [-5.53, 4.89, 35.57], [-0.32, 1.09, 34.9], [-3.26, 4.14, 34.9], [-2.59, 0.34, 34.23], [-0.98, 3.41, 34.23], [-5.53, 0.35, 31.87], [-3.92, 3.4, 31.87], [-3.26, 1.09, 31.2], [-0.32, 4.14, 31.21], [-0.99, 1.82, 30.55], [-2.59, 4.88, 30.55], [-3.9, 1.87, 28.12], [-5.5, 4.95, 28.14], [-0.3, 1.1, 27.59], [-3.21, 4.18, 27.52], [-2.54, 0.36, 26.85], [-0.94, 3.42, 26.9], [-11.4, 0.26, 46.64], [-9.8, 3.31, 46.64], [-9.15, 1.01, 45.91], [-6.16, 4.06, 45.91], [-6.86, 1.74, 45.32], [-8.46, 4.79, 45.32], [-9.8, 1.82, 42.93], [-11.41, 4.88, 42.93], [-6.2, 1.09, 42.29], [-9.14, 4.14, 42.29], [-8.47, 0.34, 41.62], [-6.86, 3.41, 41.62], [-11.41, 0.35, 39.26], [-9.8, 3.4, 39.26], [-9.13, 1.09, 38.59], [-6.19, 4.14, 38.6], [-6.86, 1.83, 37.92], [-8.47, 4.88, 37.93], [-9.8, 1.83, 35.56], [-11.41, 4.89, 35.57], [-6.2, 1.09, 34.9], [-9.14, 4.14, 34.9], [-8.47, 0.34, 34.23], [-6.86, 3.41, 34.23], [-11.41, 0.35, 31.87], [-9.8, 3.4, 31.87], [-9.13, 1.09, 31.2], [-6.19, 4.14, 31.21], [-6.86, 1.82, 30.55], [-8.46, 4.88, 30.55], [-9.81, 1.88, 28.19], [-11.41, 4.89, 28.16], [-6.19, 1.15, 27.52], [-9.13, 4.19, 27.55], [-8.47, 0.41, 26.88], [-6.87, 3.46, 26.86], [-17.28, 0.26, 46.64], [-15.68, 3.31, 46.64], [-15.03, 1.01, 45.91], [-12.04, 4.06, 45.91], [-12.73, 1.74, 45.32], [-14.34, 4.79, 45.32], [-15.68, 1.82, 42.93], [-17.29, 4.88, 42.93], [-12.08, 1.09, 42.29], [-15.01, 4.14, 42.29], [-14.35, 0.34, 41.62], [-12.74, 3.41, 41.62], [-17.29, 0.35, 39.26], [-15.67, 3.4, 39.26], [-15.01, 1.09, 38.59], [-12.07, 4.14, 38.6], [-12.74, 1.83, 37.92], [-14.35, 4.88, 37.93], [-15.68, 1.83, 35.56], [-17.29, 4.89, 35.57], [-12.08, 1.09, 34.9], [-15.01, 4.14, 34.9], [-14.35, 0.34, 34.23], [-12.74, 3.41, 34.23], [-17.29, 0.35, 31.87], [-15.67, 3.4, 31.87], [-15.01, 1.09, 31.2], [-12.07, 4.14, 31.21], [-12.74, 1.82, 30.55], [-14.34, 4.88, 30.56], [-15.67, 1.82, 28.22], [-17.27, 4.9, 28.23], [-12.1, 1.1, 27.6], [-14.99, 4.13, 27.62], [-14.34, 0.31, 26.92], [-12.77, 3.37, 26.89]], "relaxed_positions_A": [[-14.11, 2.04, 7.12], [-12.35, 1.02, 7.69], [-14.11, 6.11, 9.48], [-12.35, 1.02, 11.27], [-14.11, 2.04, 11.78], [-12.35, 1.02, 13.41], [-14.11, 2.04, 13.94], [-14.11, 0.0, 15.73], [-14.11, 2.04, 17.52], [-12.35, 1.02, 18.04], [-14.11, 2.04, 19.67], [-12.35, 1.02, 20.19], [-14.11, 0.0, 21.98], [-12.34, 1.03, 23.76], [-14.11, 2.07, 24.31], [-15.88, 5.09, 7.12], [-14.11, 4.07, 7.69], [-15.88, 3.05, 9.48], [-14.11, 4.07, 11.27], [-15.88, 5.09, 11.78], [-14.11, 4.07, 13.41], [-15.87, 5.09, 13.94], [-15.87, 3.05, 15.73], [-15.87, 5.09, 17.52], [-14.11, 4.07, 18.04], [-15.87, 5.09, 19.67], [-14.11, 4.07, 20.19], [-15.88, 3.05, 21.98], [-14.11, 4.08, 23.76], [-15.89, 5.07, 24.33], [-10.58, 2.04, 7.12], [-8.82, 1.02, 7.69], [-10.59, 6.11, 9.48], [-8.82, 1.02, 11.27], [-10.59, 2.04, 11.78], [-8.82, 1.02, 13.41], [-10.58, 2.04, 13.94], [-10.58, 0.0, 15.73], [-10.58, 2.04, 17.52], [-8.82, 1.02, 18.04], [-10.58, 2.04, 19.67], [-8.82, 1.02, 20.19], [-10.58, 0.0, 21.98], [-8.83, 1.0, 23.79], [-10.59, 2.04, 24.34], [-12.35, 5.09, 7.12], [-10.59, 4.07, 7.69], [-12.35, 3.05, 9.48], [-10.59, 4.07, 11.27], [-12.35, 5.09, 11.78], [-10.58, 4.07, 13.41], [-12.35, 5.09, 13.94], [-12.35, 3.05, 15.73], [-12.35, 5.09, 17.52], [-10.58, 4.07, 18.04], [-12.35, 5.09, 19.67], [-10.58, 4.07, 20.19], [-12.34, 3.06, 21.98], [-10.58, 4.06, 23.75], [-12.35, 5.13, 24.31], [-7.06, 2.04, 7.12], [-5.3, 1.02, 7.69], [-7.06, 6.11, 9.48], [-5.29, 1.02, 11.27], [-7.06, 2.04, 11.78], [-5.29, 1.02, 13.41], [-7.05, 2.04, 13.94], [-7.05, 0.0, 15.73], [-7.05, 2.04, 17.52], [-5.29, 1.02, 18.04], [-7.05, 2.03, 19.67], [-5.29, 1.02, 20.19], [-7.06, 6.1, 21.98], [-5.29, 1.01, 23.75], [-7.06, 2.0, 24.3], [-8.82, 5.09, 7.12], [-7.06, 4.07, 7.69], [-8.82, 3.05, 9.48], [-7.06, 4.07, 11.27], [-8.82, 5.09, 11.78], [-7.05, 4.07, 13.41], [-8.82, 5.09, 13.94], [-8.82, 3.05, 15.73], [-8.82, 5.09, 17.52], [-7.05, 4.07, 18.04], [-8.82, 5.09, 19.67], [-7.06, 4.07, 20.19], [-8.82, 3.04, 21.98], [-7.04, 4.06, 23.78], [-8.82, 5.04, 24.3], [-3.53, 2.04, 7.12], [-1.77, 1.02, 7.69], [-3.53, 6.11, 9.48], [-1.77, 1.02, 11.27], [-3.53, 2.04, 11.78], [-1.76, 1.02, 13.41], [-3.53, 2.04, 13.94], [-3.53, 0.0, 15.73], [-3.53, 2.04, 17.52], [-1.76, 1.02, 18.04], [-3.53, 2.04, 19.67], [-1.76, 1.02, 20.19], [-3.53, 0.0, 21.97], [-1.78, 1.01, 23.76], [-3.54, 2.06, 24.31], [-5.29, 5.09, 7.12], [-3.53, 4.07, 7.69], [-5.3, 3.05, 9.48], [-3.53, 4.07, 11.27], [-5.3, 5.09, 11.78], [-3.53, 4.07, 13.41], [-5.29, 5.09, 13.94], [-5.29, 3.05, 15.73], [-5.29, 5.09, 17.52], [-3.53, 4.07, 18.04], [-5.29, 5.09, 19.67], [-3.53, 4.07, 20.19], [-5.29, 3.06, 21.97], [-3.54, 4.07, 23.75], [-5.28, 5.11, 24.32], [-0.0, 2.04, 7.12], [-15.88, 1.02, 7.69], [-0.0, 6.11, 9.48], [-15.88, 1.02, 11.27], [-0.0, 2.04, 11.78], [-15.87, 1.02, 13.41], [0.0, 2.04, 13.94], [0.0, 0.0, 15.73], [0.0, 2.04, 17.52], [-15.87, 1.02, 18.04], [-17.64, 2.04, 19.67], [-15.87, 1.02, 20.19], [-17.64, 6.1, 21.98], [-15.88, 1.0, 23.77], [-17.63, 1.99, 24.32], [-1.77, 5.09, 7.12], [-0.0, 4.07, 7.69], [-1.77, 3.05, 9.48], [-0.0, 4.07, 11.27], [-1.77, 5.09, 11.78], [0.0, 4.07, 13.41], [-1.76, 5.09, 13.94], [-1.76, 3.05, 15.73], [-1.76, 5.09, 17.52], [0.0, 4.07, 18.04], [-1.76, 5.09, 19.67], [-0.0, 4.07, 20.19], [-1.76, 3.05, 21.98], [-0.0, 4.06, 23.79], [-1.77, 5.09, 24.3], [-5.51, 0.28, 46.65], [-3.91, 3.33, 46.65], [-3.27, 1.03, 45.92], [-0.28, 4.08, 45.92], [-0.97, 1.76, 45.33], [-2.57, 4.81, 45.33], [-3.92, 1.84, 42.94], [-5.52, 4.9, 42.94], [-0.31, 1.11, 42.3], [-3.25, 4.16, 42.3], [-2.58, 0.37, 41.63], [-0.97, 3.43, 41.63], [-5.52, 0.37, 39.27], [-3.91, 3.42, 39.27], [-3.25, 1.11, 38.6], [-0.31, 4.16, 38.61], [-0.97, 1.85, 37.94], [-2.58, 4.91, 37.94], [-3.91, 1.85, 35.57], [-5.53, 4.91, 35.58], [-0.31, 1.11, 34.91], [-3.25, 4.16, 34.91], [-2.58, 0.37, 34.24], [-0.97, 3.43, 34.24], [-5.52, 0.37, 31.88], [-3.91, 3.42, 31.88], [-3.25, 1.11, 31.21], [-0.31, 4.16, 31.22], [-0.98, 1.85, 30.55], [-2.58, 4.9, 30.55], [-3.91, 1.88, 28.15], [-5.5, 4.97, 28.16], [-0.3, 1.1, 27.62], [-3.22, 4.19, 27.55], [-2.54, 0.37, 26.87], [-0.95, 3.42, 26.92], [-11.39, 0.28, 46.65], [-9.79, 3.33, 46.65], [-9.14, 1.03, 45.92], [-6.16, 4.08, 45.92], [-6.85, 1.76, 45.33], [-8.45, 4.81, 45.33], [-9.8, 1.84, 42.94], [-11.4, 4.9, 42.94], [-6.19, 1.11, 42.3], [-9.13, 4.16, 42.3], [-8.46, 0.37, 41.63], [-6.85, 3.43, 41.63], [-11.4, 0.37, 39.27], [-9.79, 3.42, 39.27], [-9.13, 1.11, 38.6], [-6.19, 4.16, 38.61], [-6.85, 1.85, 37.94], [-8.46, 4.91, 37.94], [-9.79, 1.85, 35.57], [-11.4, 4.91, 35.58], [-6.19, 1.11, 34.91], [-9.13, 4.16, 34.91], [-8.46, 0.37, 34.24], [-6.85, 3.43, 34.24], [-11.4, 0.37, 31.88], [-9.79, 3.42, 31.88], [-9.13, 1.11, 31.21], [-6.19, 4.16, 31.22], [-6.86, 1.85, 30.55], [-8.45, 4.9, 30.55], [-9.8, 1.89, 28.21], [-11.4, 4.89, 28.2], [-6.19, 1.16, 27.53], [-9.12, 4.19, 27.57], [-8.47, 0.41, 26.89], [-6.87, 3.47, 26.86], [-17.27, 0.28, 46.65], [-15.67, 3.33, 46.65], [-15.02, 1.03, 45.92], [-12.04, 4.08, 45.92], [-12.73, 1.76, 45.33], [-14.33, 4.81, 45.33], [-15.68, 1.84, 42.94], [-17.28, 4.9, 42.94], [-12.07, 1.11, 42.3], [-15.01, 4.16, 42.3], [-14.34, 0.37, 41.63], [-12.73, 3.43, 41.63], [-17.28, 0.37, 39.27], [-15.67, 3.42, 39.27], [-15.01, 1.11, 38.6], [-12.06, 4.16, 38.61], [-12.73, 1.85, 37.94], [-14.34, 4.91, 37.94], [-15.67, 1.85, 35.57], [-17.28, 4.91, 35.58], [-12.07, 1.11, 34.91], [-15.01, 4.16, 34.91], [-14.34, 0.37, 34.24], [-12.73, 3.43, 34.24], [-17.28, 0.37, 31.88], [-15.67, 3.42, 31.88], [-15.01, 1.11, 31.21], [-12.06, 4.16, 31.22], [-12.74, 1.85, 30.55], [-14.33, 4.9, 30.56], [-15.67, 1.83, 28.24], [-17.26, 4.91, 28.25], [-12.09, 1.1, 27.61], [-14.98, 4.14, 27.64], [-14.32, 0.31, 26.94], [-12.76, 3.37, 26.91]], "largest_force_eV_per_A": 0.054}, "notes_on_the_results": {"warnings": ["Alone, the slab of PdSe₂ has states deep in its gap, as a face that isn't fully reconstructed does. Its bare levels, the dipole and the work may therefore be far from a real surface's, and so may the line-up where the crystals hardly bond.", "The joined cell has next to no gap in r²SCAN, so the offsets depend on how the states there are filled.", "The comparison with measurements had no search of the whole zone, and took every spin–orbit shift from r²SCAN, so it doesn't test how the edges of PdSe₂ are found here."]}, "run_times": ["structure search with the learned potential PET-MAD and D3 (258 atoms): 487 s on 16 vCPUs (AMD EPYC).", "r²SCAN+rVV10 potentials and edges of a bulk crystal in our DFT code, 2 runs (10 to 12 atoms): 7 s each on 16 vCPUs (AMD EPYC, Intel Xeon).", "HSE06 band edges of a bulk crystal in our DFT code, 2 runs (10 to 12 atoms): 10 to 19 s each on 16 vCPUs (AMD EPYC).", "r²SCAN+rVV10 relaxation of a slab in our DFT code (258 atoms): 1,815 s on 60 vCPUs (Intel Xeon).", "r²SCAN+rVV10 single point of a slab in our DFT code (258 atoms): 645 s on 60 vCPUs (Intel Xeon).", "r²SCAN+rVV10 relaxation of a slab in our DFT code, 2 runs (108 to 150 atoms): 407 to 685 s each on 16 vCPUs (Intel Xeon).", "r²SCAN+rVV10 single point of a slab in our DFT code, 2 runs (108 to 150 atoms): 168 to 283 s each on 16 vCPUs (Intel Xeon).", "HSE06 band edges of Sc₂O₂S, at listed points and over the zone, in our DFT code (10 atoms): 13 s on 16 vCPUs (AMD EPYC).", "HSE06 band edges of PdSe₂, at listed points and over the zone, in our DFT code (12 atoms): 21 s on 16 vCPUs (AMD EPYC).", "HSE06 band edges of PdSe₂ over the zone, without and with spin–orbit coupling, each started from r²SCAN, in our DFT code (12 atoms): 339 s on 16 vCPUs (Intel Xeon)."]}